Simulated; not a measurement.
{"property": "how strain changes a point defect's energies", "host": "monoclinic ZrO2", "formula": "ZrO2", "defect": "Y on a site of Zr paired with Y on a site of Zr", "symbol": "Y_Zr–Y_Zr", "method": "Plane-wave PAW DFT, in a supercell of 144 sites with one k-point away from Γ, Gaussian smearing of 0.01 eV and no symmetry, at 0 K and without vibrations, dispersion or spin–orbit coupling. Each charge starts from its own lowest site, structure and spin, which a search of many sites, rebonded shapes and random moves had found in r²SCAN and HSE06, without strain and with an older build. HSE06 relaxed the atoms to 0.005 eV/Å without strain, and to 0.01 at each strain of the series. DD-r²SCAN and r²SCAN each moved the atoms again, without strain. Each method has its own lattice and elastic constants, and its cutoff's middle is 510 eV in HSE06, 570 eV in DD-r²SCAN and 570 eV in r²SCAN. DD-r²SCAN is a dielectric-dependent global hybrid on r²SCAN, whose 20.6% of exact exchange is the inverse of r²SCAN's optical permittivity. Each relaxed cell was searched for lower electronic states. A strained one starts from the unstrained structure and magnetic order, so another form may come lower under strain. Dipoles come from the stress less the perfect supercell's, averaged over the defect's own symmetry. Charged formation energies have Kumagai and Oba's correction, with r²SCAN's static permittivity and its slope in the strain. Their dipoles take the band edge's own slope, in place of the program's estimated offset.", "known_error": "Against measurements, and as a share of their mean size, HSE06 missed the volumes of 12 dopants in Si, Ge, GaAs and diamond by 20% on average, the pressure shifts of 16 levels in Si, Ge, GaAs and InP by 19%, and the traceless dipoles of 6 defects in Si and diamond by 26%, with every clear sign right. Most of those levels' shifts are largely the band's own. No other host was checked, and so no oxide or nitride.", "definitions": "Strain and stress are positive in tension. The conventional cell's a lies along x and its b in the plane of x and y, and tensors are listed as xx, yy, zz, yz, xz and xy. The elastic dipole is minus the formation energy's slope in the strain, with the atoms' chemical potentials fixed. The relaxation volume is that energy's slope in the pressure, where 1 Å³ is 6.24 meV/GPa. It's the crystal's change of volume at a fixed number of sites. An atom's listed neighbours are only its nearest, and may leave out bonds that are over about a tenth longer. A charged defect's values depend on where its electrons go, and have the Fermi level tied to the valence band's top unless they name the conduction band. Where a strain splits either edge, dipoles and slopes take its mean, while the series takes the highest valence state and the lowest conduction one. Under biaxial strain the crystal is a film on the named plane with a free face, and under uniaxial stress a bar along the named direction with free sides, both by linear elasticity. The values hold only for the printed form and its copies under the host's symmetry. Any form on an unlike site or along an unlike bond wasn't strained, though it can lie close in energy and have slopes of the other sign.", "notes": ["At the charge -2: In the search this pair lay above its separated parts at every Fermi level, so it isn't bound, and would last only while they can't move.", "By the search it can also take the charge +1 and +2, at which it wasn't strained."], "host_crystal": {"space_group": "P2_1/c", "a_b_c_Å": {"HSE06": [5.15, 5.197, 5.323], "DD-r²SCAN": [5.135, 5.199, 5.305], "r²SCAN": [5.153, 5.225, 5.33]}, "β_in_HSE06_degrees": 99.6, "volume_per_atom_Å3": {"HSE06": 11.71, "DD-r²SCAN": 11.65, "r²SCAN": 11.8}, "bulk_modulus_GPa": {"HSE06": 203, "DD-r²SCAN": 185, "r²SCAN": 176}, "elastic_constants_in_HSE06_GPa": {"C11": 344, "C12": 177, "C13": 107, "C15": 45, "C22": 393, "C23": 170, "C25": -6, "C33": 293, "C35": 1, "C44": 87, "C46": -10, "C55": 92, "C66": 130}, "band_gap_eV": {"HSE06": 5.3, "DD-r²SCAN": 6.02, "r²SCAN": 4.15}, "gap_under_pressure_meV_per_GPa": {"HSE06": -3.6, "DD-r²SCAN": 1.9, "r²SCAN": 0.8}, "dipole_to_add_per_unit_charge_for_the_conduction_band_in_HSE06_eV": [0.1, 3.7, -3.5, 0.0, -2.1, 0.0]}, "states": [{"charge": 0, "net_spin_μB": 0, "structure_in_HSE06": {"point_group_within_0.1_Å": "1", "in_words": "One Y has 6 O at 2.16 to 2.31 Å, and lies on a site of Zr, which in the perfect crystal has 7 neighbours at a mean 2.15 Å. One Y has 7 O at 2.16 to 2.33 Å, and lies 0.21 Å from a site of Zr, which in the perfect crystal has 7 neighbours at a mean 2.15 Å. The host's other largest moves are O by 0.95 Å and O by 0.61 Å.", "nearest_atoms_Å": ["Y -0.24 1.21 1.33", "Y 0.24 -1.21 -1.33", "O 0.45 2.69 2.75", "O 0.90 -2.65 0.14", "O -2.10 2.19 0.78", "O -1.49 -0.47 1.93", "O -1.68 -2.17 -1.71", "O 1.33 -2.65 -2.62", "O -1.04 0.57 -1.57", "O 1.30 0.00 0.26", "O 0.86 2.74 0.01", "O 0.87 0.05 2.98", "O 1.74 0.11 -2.46", "O -0.93 0.04 -2.91"]}, "Bader_charges_and_volumes_in_HSE06": "Y +2.25 e and 12.1 Å³; Y +2.24 e and 11.8 Å³; the perfect host's O -1.36 e and 12.7 Å³; the perfect host's Zr +2.73 e and 9.8 Å³", "elastic_dipole_eV": {"HSE06": [22.5, 16.5, 10.7, -3.0, 5.3, 0.8], "DD-r²SCAN": [22.9, 17.2, 11.1, -3.2, 5.6, 1.2], "r²SCAN": [21.3, 16.6, 10.0, -2.9, 5.6, 1.6]}, "relaxation_volume_Å3": {"HSE06": 12.0, "DD-r²SCAN": 12.7, "r²SCAN": 12.2}, "slopes_of_the_formation_energy": {"meV_per_%_of_biaxial_strain": {"(0 0 1)": {"HSE06": -267, "DD-r²SCAN": -268, "r²SCAN": -257}}, "meV_per_%_of_strain_under_uniaxial_stress": {"[1 0 0]": {"HSE06": -118, "DD-r²SCAN": -119, "r²SCAN": -106}}}}, {"charge": -2, "net_spin_μB": 0, "structure_in_HSE06": {"point_group_within_0.1_Å": "1", "in_words": "One Y has 7 O at 2.18 to 2.35 Å, and lies on a site of Zr, which in the perfect crystal has 7 neighbours at a mean 2.15 Å. One Y has 7 O at 2.16 to 2.34 Å, and lies on a site of Zr, which in the perfect crystal has 7 neighbours at a mean 2.15 Å.", "nearest_atoms_Å": ["Y -1.11 1.30 -0.21", "Y 1.12 -1.30 0.21", "O -2.94 2.41 -0.56", "O 2.97 -0.20 0.56", "O 2.37 -2.92 -0.55", "O -2.33 -0.34 0.56", "O 0.48 0.17 -1.35", "O -0.37 2.84 1.27", "O -1.94 0.54 -2.19", "O 1.94 -2.05 2.20", "O -0.51 -2.52 1.27", "O 0.00 0.24 1.54", "O 0.08 2.89 -1.45", "O -0.05 -2.44 -1.48"]}, "Bader_charges_and_volumes_in_HSE06": "Y +2.26 e and 11.5 Å³; Y +2.26 e and 11.5 Å³", "elastic_dipole_eV": {"HSE06": [23.6, 18.1, 11.5, 0.1, 1.0, 0.1], "DD-r²SCAN": [24.3, 18.4, 12.8, 0.1, 1.1, 0.1], "r²SCAN": [22.9, 17.2, 12.0, 0.1, 1.2, 0.1]}, "relaxation_volume_Å3": {"HSE06": 13.4, "DD-r²SCAN": 15.1, "r²SCAN": 15.0}, "relaxation_volume_with_the_Fermi_level_at_the_conduction_band_Å3": {"HSE06": 14.6, "DD-r²SCAN": 14.5, "r²SCAN": 14.7}, "slopes_of_the_formation_energy": {"meV_per_%_of_biaxial_strain": {"(0 0 1)": {"HSE06": -303, "DD-r²SCAN": -294, "r²SCAN": -276}}, "meV_per_%_of_strain_under_uniaxial_stress": {"[1 0 0]": {"HSE06": -143, "DD-r²SCAN": -152, "r²SCAN": -143}}}}], "levels": [{"transition": "(0/-2)", "notes": ["These charges' lowest forms are different centres, on unlike sites, along unlike axes or with their parts exchanged. So this level and its shifts hold only if the defect can move from one to the other."], "above_the_valence_band_eV": {"HSE06": 1.17, "DD-r²SCAN": 1.44, "r²SCAN": 0.34}, "growth_of_its_distance_from_the_valence_band_meV_per_GPa": {"HSE06": 5, "DD-r²SCAN": 8, "r²SCAN": 9}, "growth_of_its_distance_from_the_conduction_band_meV_per_GPa": {"HSE06": -8, "DD-r²SCAN": -6, "r²SCAN": -8}}], "agreement_of_the_methods": "Each of the defect's volumes and slopes has 3 methods. Of the 9 that aren't close to zero, they agree on every sign, and their range is a median 9% of the largest size. They agree on the order of the charges' volumes.", "series_in_HSE06": {"hydrostatic_pressure": {"volume_change_%": [-1.5, 0.0, 1.5], "pressure_GPa": [2.91, 0.0, -3.05], "band_gap_eV": [5.294, 5.296, 5.311], "charge_0": {"change_in_formation_energy_meV": [232, 0, -222], "mean_distance_from_Y_to_its_6_nearest_O_Å": [2.212, 2.225, 2.237], "mean_distance_from_Y_to_its_7_nearest_O_Å": [2.23, 2.238, 2.247]}, "charge_-2": {"change_in_formation_energy_meV": [267, 0, -249], "mean_distance_from_Y_to_its_7_nearest_O_Å": [2.252, 2.263, 2.274]}, "(0/-2)_between_different_centres_above_the_valence_band_eV": [1.183, 1.165, 1.152]}, "biaxial_strain_on_(0 0 1)": {"strain_%": [-2.0, -1.0, 0.0, 1.0, 2.0], "stress_GPa": [-8.19, -4.09, 0.0, 3.97, 7.74], "volume_change_per_unit_strain": 1.05, "band_gap_eV": [5.553, 5.396, 5.296, 5.226, 5.17], "rise_of_the_valence_top_beyond_its_mean_slope_meV": [-42, -12, 0, -10, -36], "charge_0": {"change_in_formation_energy_meV": [518, 264, 0, -269, -539], "mean_distance_from_Y_to_its_6_nearest_O_Å": [2.207, 2.215, 2.225, 2.236, 2.248], "mean_distance_from_Y_to_its_7_nearest_O_Å": [2.222, 2.229, 2.238, 2.246, 2.255]}, "charge_-2": {"change_in_formation_energy_meV": [654, 324, 0, -285, -536], "mean_distance_from_Y_to_its_7_nearest_O_Å": [2.248, 2.254, 2.263, 2.271, 2.279]}, "(0/-2)_between_different_centres_above_the_valence_band_eV": [1.233, 1.196, 1.165, 1.157, 1.167]}, "uniaxial_stress_along_[1 0 0]": {"strain_%": [-1.0, 0.0, 1.0], "stress_GPa": [-2.3, 0.0, 2.43], "volume_change_per_unit_strain": 0.47, "band_gap_eV": [5.296, 5.296, 5.285], "charge_0": {"change_in_formation_energy_meV": [114, 0, -121], "mean_distance_from_Y_to_its_6_nearest_O_Å": [2.22, 2.225, 2.231], "mean_distance_from_Y_to_its_7_nearest_O_Å": [2.237, 2.238, 2.239]}, "charge_-2": {"change_in_formation_energy_meV": [142, 0, -146], "mean_distance_from_Y_to_its_7_nearest_O_Å": [2.26, 2.263, 2.264]}, "(0/-2)_between_different_centres_above_the_valence_band_eV": [1.18, 1.165, 1.153]}}, "run_times": ["HSE06 relaxation and search for lower states of the perfect supercell, in the DFT code (144 atoms): 37 s on one H200.", "HSE06 relaxation and search for lower states, in the DFT code, 2 runs (144 atoms): 35 to 38 s each on one H100.", "HSE06 relaxations and searches for lower states under strain of the perfect supercell, in the DFT code, 2 runs (144 atoms): 54 to 107 s each on one H100.", "HSE06 relaxations and searches for lower states under strain of the perfect supercell, in the DFT code (144 atoms): 51 s on one H200.", "HSE06 relaxations and searches for lower states under strain, in the DFT code, 2 runs (144 atoms): 203 to 218 s each on one H100.", "DD-r²SCAN relaxation and search for lower states of the perfect supercell, in the DFT code (144 atoms): 49 s on one H200.", "DD-r²SCAN relaxation and search for lower states, in the DFT code, 2 runs (144 atoms): 44 to 47 s each on one H100.", "r²SCAN relaxation and search for lower states of the perfect supercell, in the DFT code (144 atoms): 147 s on 8 vCPUs (AMD EPYC).", "r²SCAN relaxation and search for lower states, in the DFT code, 2 runs (144 atoms): 285 to 372 s each on 8 vCPUs (AMD EPYC 9755)."]}